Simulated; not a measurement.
{"material": "P6₃/mmc Zr₂InN(0001) on Pa-3 ZnSe₂(110)", "family": "metals on semiconductors and insulators", "design": {"substrate": "ZnSe2", "film": "Zr2InN", "fit": 1}, "method": "One abrupt interface between two stoichiometric slabs in vacuum, at 0 K, with the film strained to the substrate. Indices are on the axes of each space group's standard setting. Each crystal was relaxed beforehand in r²SCAN+rVV10 in VASP. The learned potential PET-MAD ranked its faces and endings, and with D3 chose the arrangement, and but for magnetic metals and some other magnets set the film's thinning and inner displacements and each slab's far face, which DFT holds as they are. r²SCAN+rVV10 in our DFT code (PAW, 480 eV, dipole correction) relaxed up to 6 Å on each side of the interface, and the same atoms of each slab alone, for up to three pairs of endings. The values are those of the pair with the highest work of separation less the cost of its two cuts, which is the potential's less what the bare slabs gain in DFT. Band edges are those of the unstrained bulk crystals in HSE06, plus any spin–orbit shift from r²SCAN in VASP, lined up by the atoms' potentials in each slab's middle, and followed to the interface along any field there.", "check_against_measurements": {"summary": "The barriers were compared with published measurements on 249 pairs, whatever face was measured and with a pair's two barriers related by its measured gap, and were 0.45 eV off for electrons and 0.53 for holes (root mean square), with the largest misses on wide gaps. Their differences between two substrates under one metal beat predicting none, though for electrons only narrowly without the gaps of over 5 eV, but those between two metals on one substrate didn't: they were 0.44 eV off against 0.38, though 70% of those measured at 0.2 eV or more had the right sign. The works were compared with those of 62 pairs, mostly from liquid drops on ceramics or glass and then raised by 28% (the median by which the solid metals' calculated surface energies exceed their liquids' measured surface tensions), and were 0.76 J/m² too high on average, most of all on nitrides, SiC and diamond, and their differences were worse than predicting none (1.04 against 0.54 J/m²). The dipole is unchecked. Where two metals' barriers were calculated to differ by 0.65 eV or more, the measured difference was typically a third of that, so a ranking of metals is the calculation's, and may not hold in real contacts. The 25 electron barriers that were calculated at 0.6 eV or less, with 1.5 eV or more for holes, were 0.5 eV too low on average. About a fifth of the library was added after this comparison: most of its magnets, ordered alloys and semimetals, every crystal of over 24 atoms, and those with Pr, Nd or a noble gas. Eleven electron barriers with those metals, seven of them Cr's, were then 0.77 eV off, or 0.43 without Cr on BN, which was 2.2 eV too low. Three more were stopped unfinished.", "properties": {"electron barrier": {"bar": "missed, with an error in a change of substrate of 0.63 eV, against a bar of 0.40 and 1.31 for predicting no change", "least_change_taken_as_resolved": "0.65 eV"}, "hole barrier": {"bar": "missed, with an error in a change of substrate of 0.80 eV, against a bar of 0.40 and 1.71 for predicting no change", "least_change_taken_as_resolved": "0.8 eV"}}, "failed": {"a barrier's change between two metals on one substrate": "an error of 0.44 eV, against a bar of 0.40 and 0.38 for predicting no change", "work of separation": "an error in a change of 1.04 J/m², against a bar of 0.45 and 0.54 for predicting no change"}}, "known_limit": "Against measurements of liquid metals on crystals with a gap, this method's works of separation did worse than predicting no change. They are those of ideal, clean faces, and can be many times the measured ones, above all on diamond, SiC and nitrides.", "warnings": ["Nothing tests how far the two crystals would react in time, or whether this interface could be grown. Other faces, endings or oxygen contents can give very different values."], "caution": "Some of these results are doubtful; see the notes after them.", "substrate": {"formula": "ZnSe2", "space_group": "Pa-3", "lattice_lengths_A": [6.28, 6.28, 6.28], "face": "(110)", "cells_in_the_ending": 1, "outer_planes_before_relaxing": "Se, Zn₂Se₂ at 1.0 Å, Se₂ at 2.1 Å (the cut goes through a plane of Se₂, and leaves it partly filled, with Se)", "on_the_relaxed_bare_face": "each element's outermost atom lies at a depth of 0.0 Å for Se and 1.4 Å for Zn", "hse06_gap_eV": 1.65, "r2scan_rvv10_gap_without_spin_orbit_coupling_eV": 1.12, "spin_orbit_coupling_included": true, "bare_ionisation_energy_eV": 5.49, "bare_electron_affinity_eV": 3.83}, "film": {"formula": "Zr2InN", "space_group": "P6_3/mmc", "lattice_lengths_A": [3.285, 3.285, 14.876], "face": "(0001)", "cells_in_the_ending": 1, "outer_planes_before_relaxing": "Zr, N at 1.3 Å, Zr at 2.5 Å", "on_the_relaxed_bare_face": "each element's outermost atom lies at a depth of 0.0 Å for Zr, 1.2 Å for N and 4.9 Å for In", "note": "The lattice lengths are the unstrained crystal's, and the bare levels the strained film's.", "bare_work_function_eV": 4.58}, "fit": "12 cells of Zr₂InN(0001) on 2 of ZnSe₂(110), with [11-20] along [001], in 111.5 Å² and 216 atoms; the film is strained by +4.0% and −4.4% in the plane and +0.2% along its normal", "values": {"electron_barrier_eV": 0.6, "hole_barrier_eV": 1.05, "work_of_separation_J_per_m2": 3.53, "shortest_distance_across_A": 2.63, "interface_dipole_eV": 0.15}, "standard_errors": {}, "definitions": {"electron_barrier_eV": "The substrate's conduction edge less the Fermi level.", "hole_barrier_eV": "The Fermi level less the substrate's valence edge.", "work_of_separation_J_per_m2": "The energy to part the interface into two relaxed slabs, with the film still strained.", "shortest_distance_across_A": "The shortest distance between an atom of the substrate and one of the film.", "interface_dipole_eV": "How far joining raises the film's levels against the substrate's, from where a common vacuum level puts them."}, "search": ["the learned potential PET-MAD, with D3's dispersion, relaxed 32 placings of 2 pairs of endings, and has a work of separation of 3.41 J/m² for this one", "ZnSe₂ ends, before relaxing and in one cell of its face, in Se, Zn₂Se₂ at 1.0 Å, Se₂ at 2.1 Å (the cut goes through a plane of Se₂, and leaves it partly filled, with Se)", "Zr₂InN ends, before relaxing and in one cell of its face, in Zr, N at 1.3 Å, Zr at 2.5 Å"], "other_endings": [], "bonding": "shortest distance across 2.63 Å (Zr–Se, the film's atom first); contacts within 1.17 times their covalent radii and 0.7 Å of both atoms' shortest: Zr–Se 16.1 per nm² at 2.63–2.85 Å, Zr–Zn 5.4 per nm² at 2.89–3.14 Å", "structure": {"cell_A": [[6.28, 0.0, 0.0], [0.0, 17.762, 0.0], [0.0, 0.0, 50.4]], "symbols": "Se Zn Zn Se Se Se Se Zn Zn Se Se Se Se Zn Zn Se Se Se Se Zn Zn Se Se Se Se Zn Zn Se Se Se Se Zn Zn Se Se Se Se Zn Zn Se Se Se Se Zn Zn Se Se Se Se Zn Zn Se Se Se Se Zn Zn Se Se Se Se Zn Zn Se Se Se Se Zn Zn Se Se Se Se Zn Zn Se Se Se Se Zn Zn Se Se Se Se Zn Zn Se Se Se Se Zn Zn Se Se Se Se Zn Zn Se Se Se Se Zn Zn Se Se Se Se Zn Zn Se Se Se Se Zn Zn Se Se Se In Zr N Zr In Zr N Zr In Zr N Zr In Zr N Zr In Zr N Zr In Zr N Zr In Zr N Zr In Zr N Zr In Zr N Zr In Zr N Zr In Zr N Zr In Zr N Zr In Zr N Zr In Zr N Zr In Zr N Zr In Zr N Zr In Zr N Zr In Zr N Zr In Zr N Zr In Zr N Zr In Zr N Zr In Zr N Zr In Zr N Zr In Zr N Zr", "substrate_atoms": 120, "positions_from_the_learned_potential_A": [[5.27, 6.66, 6.83], [3.24, 2.3, 8.32], [3.23, 6.68, 8.17], [5.52, 1.34, 7.75], [0.81, 3.15, 7.82], [0.6, 6.74, 8.61], [3.87, 4.52, 9.22], [6.22, 0.06, 9.9], [0.17, 4.4, 9.99], [2.38, 0.93, 10.16], [3.82, 7.94, 10.21], [2.46, 4.44, 11.13], [5.61, 2.23, 11.34], [3.14, 6.66, 12.33], [3.14, 2.22, 12.33], [5.6, 5.69, 12.33], [0.68, 7.63, 12.33], [0.68, 2.22, 13.29], [3.82, 0.0, 13.58], [0.0, 4.44, 14.55], [0.0, 0.0, 14.55], [2.46, 5.41, 14.55], [3.82, 3.47, 14.55], [2.46, 0.0, 15.51], [5.6, 6.66, 15.8], [3.14, 2.22, 16.77], [3.14, 6.66, 16.77], [5.6, 1.25, 16.77], [0.68, 3.19, 16.77], [0.68, 6.66, 17.73], [3.82, 4.44, 18.02], [0.0, 0.0, 18.99], [0.0, 4.44, 18.99], [2.46, 0.97, 18.99], [3.82, 7.91, 18.99], [2.46, 4.44, 19.95], [5.6, 2.22, 20.24], [3.14, 6.66, 21.21], [3.14, 2.22, 21.21], [5.6, 5.69, 21.21], [0.68, 7.63, 21.21], [0.68, 2.22, 22.17], [3.82, 0.0, 22.46], [6.26, 4.42, 23.37], [0.17, 17.66, 23.32], [2.41, 5.35, 23.4], [3.84, 3.47, 23.46], [2.5, 17.74, 24.44], [5.67, 6.77, 24.59], [3.39, 2.85, 25.86], [3.28, 6.59, 25.38], [5.37, 1.41, 26.38], [0.71, 3.06, 25.7], [0.6, 7.07, 26.64], [3.63, 4.9, 27.14], [5.5, 1.48, 28.84], [6.01, 4.85, 26.97], [2.39, 1.49, 29.16], [2.61, 7.54, 29.17], [0.66, 4.49, 29.25], [5.27, 15.54, 6.83], [3.24, 11.18, 8.32], [3.23, 15.56, 8.17], [5.52, 10.22, 7.75], [0.81, 12.03, 7.82], [0.6, 15.62, 8.61], [3.87, 13.4, 9.22], [6.22, 8.94, 9.9], [0.17, 13.28, 9.99], [2.38, 9.81, 10.16], [3.82, 16.82, 10.21], [2.46, 13.32, 11.13], [5.61, 11.11, 11.34], [3.14, 15.54, 12.33], [3.14, 11.1, 12.33], [5.6, 14.58, 12.33], [0.68, 16.51, 12.33], [0.68, 11.1, 13.29], [3.82, 8.88, 13.58], [0.0, 13.32, 14.55], [0.0, 8.88, 14.55], [2.46, 14.29, 14.55], [3.82, 12.36, 14.55], [2.46, 8.88, 15.51], [5.6, 15.54, 15.8], [3.14, 11.1, 16.77], [3.14, 15.54, 16.77], [5.6, 10.14, 16.77], [0.68, 12.07, 16.77], [0.68, 15.54, 17.73], [3.82, 13.32, 18.02], [0.0, 8.88, 18.99], [0.0, 13.32, 18.99], [2.46, 9.85, 18.99], [3.82, 16.8, 18.99], [2.46, 13.32, 19.95], [5.6, 11.1, 20.24], [3.14, 15.54, 21.21], [3.14, 11.1, 21.21], [5.6, 14.58, 21.21], [0.68, 16.51, 21.21], [0.68, 11.1, 22.17], [3.82, 8.88, 22.46], [0.03, 13.38, 23.44], [6.26, 8.99, 23.46], [2.46, 14.29, 23.36], [3.88, 12.41, 23.33], [2.55, 8.86, 24.48], [5.57, 15.69, 24.64], [3.5, 11.54, 25.6], [3.04, 15.28, 25.57], [5.57, 10.19, 25.68], [0.82, 12.01, 25.59], [0.72, 15.83, 26.51], [3.72, 13.38, 27.17], [5.77, 7.55, 28.84], [6.07, 13.65, 27.06], [0.66, 10.51, 29.2], [4.12, 16.22, 29.22], [0.94, 14.12, 29.27], [2.45, 1.49, 43.57], [0.89, 0.47, 41.06], [2.46, 17.24, 39.84], [2.46, 1.46, 38.57], [0.89, 0.4, 36.09], [2.46, 1.47, 33.63], [2.47, 17.25, 32.35], [0.88, 0.52, 31.15], [4.02, 4.45, 43.57], [2.46, 3.43, 41.06], [4.03, 2.44, 39.84], [4.03, 4.42, 38.57], [2.46, 3.36, 36.09], [4.01, 4.44, 33.61], [3.99, 2.42, 32.38], [2.44, 3.43, 31.05], [5.59, 1.49, 43.57], [4.03, 0.47, 41.06], [5.6, 17.24, 39.84], [5.6, 1.46, 38.57], [4.03, 0.4, 36.09], [5.59, 1.46, 33.64], [5.6, 17.24, 32.37], [4.03, 0.45, 31.09], [0.88, 4.45, 43.57], [5.6, 3.43, 41.06], [0.89, 2.44, 39.84], [0.89, 4.42, 38.57], [5.6, 3.36, 36.09], [0.89, 4.43, 33.62], [0.89, 2.45, 32.33], [5.55, 3.41, 31.19], [2.45, 7.41, 43.57], [0.89, 6.39, 41.06], [2.46, 5.4, 39.84], [2.46, 7.38, 38.57], [0.89, 6.32, 36.09], [2.45, 7.4, 33.63], [2.45, 5.44, 32.34], [0.9, 6.42, 31.11], [4.02, 10.37, 43.57], [2.46, 9.35, 41.06], [4.03, 8.36, 39.84], [4.03, 10.34, 38.57], [2.46, 9.28, 36.09], [4.02, 10.34, 33.64], [4.01, 8.34, 32.36], [2.45, 9.39, 31.09], [5.59, 7.41, 43.57], [4.03, 6.39, 41.06], [5.6, 5.4, 39.84], [5.6, 7.38, 38.57], [4.03, 6.32, 36.09], [5.6, 7.38, 33.64], [5.61, 5.42, 32.37], [4.05, 6.43, 31.12], [0.88, 10.37, 43.57], [5.6, 9.35, 41.06], [0.89, 8.36, 39.84], [0.89, 10.34, 38.57], [5.6, 9.28, 36.09], [0.89, 10.34, 33.65], [0.89, 8.41, 32.36], [5.58, 9.37, 31.16], [2.45, 13.33, 43.57], [0.89, 12.31, 41.06], [2.46, 11.32, 39.84], [2.46, 13.3, 38.57], [0.89, 12.24, 36.09], [2.48, 13.31, 33.65], [2.48, 11.35, 32.41], [0.9, 12.3, 31.19], [4.02, 16.29, 43.57], [2.46, 15.27, 41.06], [4.03, 14.28, 39.84], [4.03, 16.26, 38.57], [2.46, 15.2, 36.09], [4.03, 16.29, 33.65], [4.04, 14.29, 32.38], [2.48, 15.25, 31.15], [5.59, 13.33, 43.57], [4.03, 12.31, 41.06], [5.6, 11.32, 39.84], [5.6, 13.3, 38.57], [4.03, 12.24, 36.09], [5.59, 13.31, 33.65], [5.59, 11.34, 32.41], [4.04, 12.25, 31.12], [0.88, 16.29, 43.57], [5.6, 15.27, 41.06], [0.89, 14.28, 39.84], [0.89, 16.26, 38.57], [5.6, 15.2, 36.09], [0.9, 16.28, 33.64], [0.91, 14.3, 32.49], [5.62, 15.24, 31.17]], "relaxed_positions_A": [[5.27, 6.66, 6.83], [3.24, 2.3, 8.32], [3.23, 6.68, 8.17], [5.52, 1.34, 7.75], [0.81, 3.15, 7.82], [0.6, 6.74, 8.61], [3.87, 4.52, 9.22], [6.22, 0.06, 9.9], [0.17, 4.4, 9.99], [2.38, 0.93, 10.16], [3.82, 7.94, 10.21], [2.46, 4.44, 11.13], [5.61, 2.23, 11.34], [3.14, 6.66, 12.33], [3.14, 2.22, 12.33], [5.6, 5.69, 12.33], [0.68, 7.63, 12.33], [0.68, 2.22, 13.29], [3.82, 0.0, 13.58], [0.0, 4.44, 14.55], [0.0, 0.0, 14.55], [2.46, 5.41, 14.55], [3.82, 3.47, 14.55], [2.46, 0.0, 15.51], [5.6, 6.66, 15.8], [3.14, 2.22, 16.77], [3.14, 6.66, 16.77], [5.6, 1.25, 16.77], [0.68, 3.19, 16.77], [0.68, 6.66, 17.73], [3.82, 4.44, 18.02], [0.0, 0.0, 18.99], [0.0, 4.44, 18.99], [2.46, 0.97, 18.99], [3.82, 7.91, 18.99], [2.46, 4.44, 19.95], [5.6, 2.22, 20.24], [3.14, 6.66, 21.21], [3.14, 2.22, 21.21], [5.6, 5.69, 21.21], [0.68, 7.63, 21.21], [0.68, 2.22, 22.17], [3.82, 0.0, 22.46], [6.25, 4.42, 23.41], [0.22, 17.66, 23.34], [2.42, 5.36, 23.39], [3.85, 3.47, 23.44], [2.52, 17.76, 24.46], [5.69, 6.78, 24.59], [3.42, 2.86, 25.85], [3.31, 6.58, 25.37], [5.41, 1.43, 26.36], [0.74, 3.11, 25.7], [0.62, 7.08, 26.68], [3.64, 4.9, 27.13], [5.56, 1.48, 28.86], [6.02, 4.85, 27.05], [2.41, 1.47, 29.16], [2.58, 7.54, 29.18], [0.72, 4.48, 29.27], [5.27, 15.54, 6.83], [3.24, 11.18, 8.32], [3.23, 15.56, 8.17], [5.52, 10.22, 7.75], [0.81, 12.03, 7.82], [0.6, 15.62, 8.61], [3.87, 13.4, 9.22], [6.22, 8.94, 9.9], [0.17, 13.28, 9.99], [2.38, 9.81, 10.16], [3.82, 16.82, 10.21], [2.46, 13.32, 11.13], [5.61, 11.11, 11.34], [3.14, 15.54, 12.33], [3.14, 11.1, 12.33], [5.6, 14.58, 12.33], [0.68, 16.51, 12.33], [0.68, 11.1, 13.29], [3.82, 8.88, 13.58], [0.0, 13.32, 14.55], [0.0, 8.88, 14.55], [2.46, 14.29, 14.55], [3.82, 12.36, 14.55], [2.46, 8.88, 15.51], [5.6, 15.54, 15.8], [3.14, 11.1, 16.77], [3.14, 15.54, 16.77], [5.6, 10.14, 16.77], [0.68, 12.07, 16.77], [0.68, 15.54, 17.73], [3.82, 13.32, 18.02], [0.0, 8.88, 18.99], [0.0, 13.32, 18.99], [2.46, 9.85, 18.99], [3.82, 16.8, 18.99], [2.46, 13.32, 19.95], [5.6, 11.1, 20.24], [3.14, 15.54, 21.21], [3.14, 11.1, 21.21], [5.6, 14.58, 21.21], [0.68, 16.51, 21.21], [0.68, 11.1, 22.17], [3.82, 8.88, 22.46], [0.02, 13.38, 23.48], [6.24, 9.02, 23.48], [2.46, 14.3, 23.37], [3.87, 12.41, 23.33], [2.56, 8.86, 24.49], [5.59, 15.7, 24.64], [3.49, 11.52, 25.6], [3.01, 15.24, 25.61], [5.57, 10.2, 25.7], [0.81, 12.01, 25.61], [0.7, 15.82, 26.54], [3.72, 13.37, 27.17], [5.8, 7.67, 28.88], [6.08, 13.64, 27.12], [0.64, 10.52, 29.21], [4.11, 16.18, 29.21], [0.92, 14.11, 29.29], [2.44, 1.47, 43.58], [0.87, 0.45, 41.07], [2.44, 17.23, 39.85], [2.44, 1.44, 38.58], [0.88, 0.38, 36.1], [2.44, 1.45, 33.62], [2.45, 17.22, 32.38], [0.88, 0.48, 31.17], [4.01, 4.43, 43.58], [2.44, 3.41, 41.07], [4.01, 2.42, 39.85], [4.01, 4.4, 38.58], [2.45, 3.34, 36.1], [4.0, 4.41, 33.63], [3.99, 2.42, 32.39], [2.44, 3.42, 31.08], [5.58, 1.47, 43.58], [4.01, 0.45, 41.07], [5.58, 17.23, 39.85], [5.58, 1.44, 38.58], [4.02, 0.38, 36.1], [5.57, 1.44, 33.64], [5.58, 17.22, 32.38], [4.01, 0.45, 31.1], [0.87, 4.43, 43.58], [5.58, 3.41, 41.07], [0.87, 2.42, 39.85], [0.87, 4.4, 38.58], [5.59, 3.34, 36.1], [0.88, 4.4, 33.61], [0.88, 2.43, 32.34], [5.53, 3.44, 31.2], [2.44, 7.39, 43.58], [0.87, 6.37, 41.07], [2.44, 5.38, 39.85], [2.44, 7.36, 38.58], [0.88, 6.3, 36.1], [2.43, 7.37, 33.63], [2.45, 5.42, 32.37], [0.87, 6.41, 31.14], [4.01, 10.35, 43.58], [2.44, 9.33, 41.07], [4.01, 8.35, 39.85], [4.01, 10.32, 38.58], [2.45, 9.26, 36.1], [4.0, 10.3, 33.65], [3.99, 8.3, 32.38], [2.44, 9.39, 31.11], [5.58, 7.39, 43.58], [4.01, 6.37, 41.07], [5.58, 5.38, 39.85], [5.58, 7.36, 38.58], [4.02, 6.3, 36.1], [5.59, 7.35, 33.65], [5.58, 5.4, 32.39], [4.01, 6.41, 31.13], [0.87, 10.35, 43.58], [5.58, 9.33, 41.07], [0.87, 8.35, 39.85], [0.87, 10.32, 38.58], [5.59, 9.26, 36.1], [0.87, 10.32, 33.64], [0.88, 8.38, 32.37], [5.56, 9.37, 31.2], [2.44, 13.31, 43.58], [0.87, 12.29, 41.07], [2.44, 11.31, 39.85], [2.44, 13.29, 38.58], [0.88, 12.22, 36.1], [2.47, 13.3, 33.65], [2.46, 11.35, 32.44], [0.88, 12.28, 31.18], [4.01, 16.27, 43.58], [2.44, 15.25, 41.07], [4.01, 14.27, 39.85], [4.01, 16.25, 38.58], [2.45, 15.18, 36.1], [4.02, 16.26, 33.62], [4.02, 14.28, 32.4], [2.46, 15.27, 31.15], [5.58, 13.31, 43.58], [4.01, 12.29, 41.07], [5.58, 11.31, 39.85], [5.58, 13.29, 38.58], [4.02, 12.22, 36.1], [5.58, 13.29, 33.65], [5.56, 11.34, 32.43], [4.01, 12.22, 31.15], [0.87, 16.27, 43.58], [5.58, 15.25, 41.07], [0.87, 14.27, 39.85], [0.87, 16.25, 38.58], [5.59, 15.18, 36.1], [0.89, 16.26, 33.65], [0.89, 14.29, 32.47], [5.61, 15.25, 31.17]], "largest_force_eV_per_A": 0.024}, "notes_on_the_results": {"warnings": ["ZnSe₂'s bare levels, and so the dipole, are those of its partly filled plane, and may be far from a real surface's. So may the line-up, where the crystals hardly bond.", "The joined cell has rearranged, moving an atom of Se in ZnSe₂ by 2.4 Å, and another search could end elsewhere.", "The crystals have begun to react or mix, and the values include that. These atoms have lost at least half of their shortest bonds to their own crystal, and are bonded to the other: 4 Se of ZnSe₂ (from Zn to Zr) and 2 Se of ZnSe₂ (from Se to Zr)."]}, "run_times": ["structure search with the learned potential PET-MAD and D3 (216 atoms): 680 s on 16 vCPUs (AMD EPYC).", "r²SCAN+rVV10 potentials and edges of a bulk crystal in our DFT code (12 atoms): 4 s on 16 vCPUs (AMD EPYC).", "HSE06 band edges of a bulk crystal in our DFT code (12 atoms): 35 s on 16 vCPUs (Intel Xeon).", "r²SCAN+rVV10 relaxation of a slab in our DFT code (216 atoms): 1,117 s on 60 vCPUs (AMD EPYC).", "r²SCAN+rVV10 single point of a slab in our DFT code (216 atoms): 519 s on 60 vCPUs (Intel Xeon).", "r²SCAN+rVV10 relaxation of a slab in our DFT code, 2 runs (96 to 120 atoms): 170 to 359 s each on 16 vCPUs (AMD EPYC).", "r²SCAN+rVV10 single point of a slab in our DFT code, 2 runs (96 to 120 atoms): 132 to 176 s each on 16 vCPUs (AMD EPYC)."]}